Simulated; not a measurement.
{"formula": "Gd6IrCl10", "space_group": "P-1", "property": "effective masses", "method": {"name": "r²SCAN+rVV10 without spin–orbit coupling or phonons, as the bare bands' conductivity masses, averaged over each edge's carriers at 300 K", "program": "The DFT code and BoltzTraP2 26.3.1"}, "notes": ["A carrier's mass is the harmonic mean over directions.", "The distance to the next band is the least at one k-point, among the states within 0.1 eV of the edge.", "Spin–orbit coupling on its heavy atoms can change the masses markedly.", "The moments are held in their order, which a real crystal may have lost at 300 K. Another order, even of nearly the same energy, can halve or double a heavy mass.", "The remaining notes are on the crystal's structure and ground state.", "r²SCAN+rVV10 can choose the wrong magnetic order, or give one to a crystal that really has none."], "caution": "Some of these results are doubtful; see the notes after them.", "structure": {"cell": {"a": 7.129, "b": 8.873, "c": 8.8, "alpha": 110.61, "beta": 108.24, "gamma": 96.95}, "sites": [["Gd", "2i", 0.018, 0.8925, 0.6861], ["Gd", "2i", 0.1398, 0.7463, 0.0539], ["Gd", "2i", 0.3911, 0.2057, 0.1618], ["Ir", "1a", 0, 0, 0], ["Cl", "2i", 0.0984, 0.836, 0.3745], ["Cl", "2i", 0.1868, 0.6339, 0.7316], ["Cl", "2i", 0.2565, 0.4568, 0.0771], ["Cl", "2i", 0.3789, 0.2895, 0.4809], ["Cl", "2i", 0.4412, 0.0765, 0.8267]], "relaxed_in": "r²SCAN+rVV10", "starting_structure": "a guess, made by putting other elements into another crystal's structure, and relaxing or resizing it with learned potentials"}, "values": {"electron_mass_mₑ": 11, "electron_masses_by_direction_mₑ": {"at 6° from a": 5.5, "at 17° from the normal to the ab plane": 16, "at 17° from b": 29}, "electron_density_of_states_mass_mₑ": 8.0, "effective_density_of_conduction_states_at_300_K_per_cm3": 5.7e+20, "distance_to_the_next_conduction_band_of_its_spin_eV": 0.39, "hole_mass_mₑ": 3.2, "hole_masses_by_direction_mₑ": {"at 3° from b": 1.7, "at 9° from a": 3.4, "at 4° from the normal to the ab plane": 26}, "hole_density_of_states_mass_mₑ": 3.5, "effective_density_of_valence_states_at_300_K_per_cm3": 1.6e+20, "distance_to_the_next_valence_band_of_its_spin_eV": 0.24}, "ground_state": {"method": "r²SCAN+rVV10", "program": "dft", "energy_above_hull_meV_per_atom": 20, "magnetic_order": "antiferromagnetic"}, "notes_on_the_results": {"notes": ["The gap of these bands, 0.19 eV, is well under HSE06's, 0.56, so their edges may be other states than the real ones, or have other shapes.", "The magnetic cell is twice as large as the crystal's primitive cell. That folds the bands, so the next band can be the same one, brought from another wavevector.", "The remaining notes are on the crystal's structure and ground state.", "The ground state's band edges weren't searched for again with spin–orbit coupling, so its gap with that may be too wide.", "In r²SCAN+rVV10, a gap as narrow as this crystal's is often half the real one, or less."], "on_the_method": {"known_error": "We have no test on magnets or on bands as narrow as its electrons' and holes', whose masses depend strongly on the functional, and whose real carriers often hop as small polarons."}}, "run_times": {"this_property": ["r²SCAN+rVV10 single point with band energies, 6 runs (34 atoms, 126 k-points, spin-polarised): from 79 s (bands at 1 k-point) to 5.7 min (bands at 320 k-points) on 16 vCPUs (AMD EPYC), summing to 22 min.", "BoltzTraP2, band interpolation and Boltzmann transport (34 atoms, 12 bands, 291 irreducible k-points): 6 s on 4 vCPUs (AMD EPYC).", "Together these used 5.9 vCPU-hours."]}}